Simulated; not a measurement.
{"formula": "La2CuP2O", "space_group": "C2/m", "property": "lattice thermal conductivity", "of": {"temperature_K": 600}, "method": {"name": "the phonons' Boltzmann equation with three-phonon, four-phonon and isotope scattering but none by electrons, and wave-like tunnelling between branches, on forces from r²SCAN", "program": "The DFT code, phono3py 4.13 and FourPhonon 1.3, with our own scripts for the force constants", "known_error": "In our test of r²SCAN near 300 K on 44 crystals that are bonded in three dimensions, it lay typically 13% above single crystals' measured values and 50% above polycrystals', and one in ten was off by a factor of 2. None of those was a metal or a magnet, or held hydrogen."}, "notes": ["The crystal is taken as perfectly ordered, and any mixing of its elements on one kind of site, as in a solid solution, would usually lower the conductivity, and greatly if their masses differ widely.", "The conductivity is a mean over directions, for the perfect lattice as it is at 0 K, whether or not that survives to this temperature.", "The force constants were fitted to the forces in 118 randomly displaced supercells, without the long-range forces of Born charges, for which the crystal's gap in r²SCAN is too narrow.", "The strongest bonds set the cubic forces' share, which says little of a loosely held atom.", "The carriers' medians are weighted by the heat that each mode carries, and that of the free path needn't be the product of the other two. These medians follow whichever modes still carry the heat, so more scattering can raise them.", "The carriers' speed along a direction is only its part that way, and the figures that name no direction are of the mean.", "Branches are counted from the lowest at each wavevector.", "The phonons' mesh has 1,050 wavevectors, and a listed mode's share of the heat is that of all its equivalent wavevectors together. The modes nearest Γ also stand for the longer waves that the mesh misses, so their shares, and those of the lowest frequencies, depend on the mesh.", "Tunnelling between branches is in the conductivity, and is left out of the shares of the heat and of the medians.", "As calculated, the crystal has no gap, or one of under 0.1 eV. Heat that electrons carry, which is most of a good metal's, is left out, and so is their scattering of phonons.", "An element's sites are numbered in the order in which the structure lists them.", "The heat capacity and the diffusivity too are the vibrations' alone.", "Wavevectors q are in the reciprocal axes of the conventional cell.", "The remaining notes are on the crystal's structure and ground state.", "r²SCAN puts Cu's and Ag's filled d levels too high, so such a compound's gap is typically 0.6 to 1.1 eV too narrow, and can close."], "structure": {"cell": {"a": 15.122, "b": 4.153, "c": 10.043, "beta": 129.88}, "sites": [["La", "4i", 0.1287, 0, 0.4516], ["La", "4i", 0.173, 0, 0.1131], ["Cu", "4i", 0.4056, 0, 0.1897], ["P", "4i", 0.1437, 0, 0.7737], ["P", "4i", 0.4651, 0, 0.8632], ["O", "4i", 0.2776, 0, 0.424]], "relaxed_in": "r²SCAN", "starting_structure": "a guess, made by putting other elements into another crystal's structure, and relaxing or resizing it with learned potentials"}, "values": {"conductivity_W_per_m_K": 2.3, "conductivity_by_axis_W_per_m_K": {"a": 1.8, "b": 3.6, "c": 2.0}, "principal_conductivities_W_per_m_K": [1.3, 2.0, 3.6], "isotopically_pure_conductivity_W_per_m_K": 2.3, "conductivity_in_100_nm_grains_W_per_m_K": 1.8, "conductivity_by_axis_within_one_100_nm_grain_W_per_m_K": {"a": 1.3, "b": 2.9, "c": 1.4}, "frequency_below_which_heat_is_carried_in_100_nm_grains_cm-1": {"50%": 63, "90%": 152}, "percent_of_heat_by_the_lowest_three_branches_in_100_nm_grains": 65, "lattice_thermal_diffusivity_mm2_per_s": 1.2, "isochoric_heat_capacity_MJ_per_m3_K": 2.0, "heat_carriers": {"median_free_path_nm": 18, "median_speed_km_per_s": 2.6, "median_lifetime_ps": 6.3, "percent_of_heat_capacity_that_carries_half_the_heat": 0.88}, "heat_carriers_along_the_best_direction": {"median_speed_km_per_s": 1.9, "median_lifetime_ps": 4.5, "percent_of_heat_capacity_that_carries_half_the_heat": 1.2}, "heat_carriers_along_the_worst_direction": {"median_speed_km_per_s": 1.8, "median_lifetime_ps": 7.1, "percent_of_heat_capacity_that_carries_half_the_heat": 0.37}, "frequency_below_which_heat_is_carried_cm-1": {"50%": 53, "90%": 136}, "percent_of_heat_by_frequency_cm-1": {"0 to 20": 10, "20 to 40": 27, "40 to 60": 20, "60 to 80": 16, "80 to 100": 9, "100 to 120": 5, "120 to 140": 4, "140 to 160": 2, "160 to 180": 1, "180 to 200": 1, "over 200": 4}, "percent_of_heat_by_branch": {"1": 19, "2": 27, "3": 27, "4": 4, "5": 3, "6": 2, "7 to 36": 18}, "modes_that_carry_the_most_heat": [{"branch": 3, "at": "q = (1/5, 1/15, −1/7)", "equivalent_wavevectors": 4, "frequency_cm-1": 40, "speed_km_per_s": 5.2, "lifetime_ps": 23, "percent_of_heat": 3.0}, {"branch": 3, "at": "q = (0, 1/15, 0)", "equivalent_wavevectors": 2, "frequency_cm-1": 30, "speed_km_per_s": 5.5, "lifetime_ps": 32, "percent_of_heat": 2.9}, {"branch": 3, "at": "q = (1/5, 0, −1/7)", "equivalent_wavevectors": 2, "frequency_cm-1": 27, "speed_km_per_s": 5.3, "lifetime_ps": 33, "percent_of_heat": 2.4}, {"branch": 2, "at": "q = (0, 1/15, 0)", "equivalent_wavevectors": 2, "frequency_cm-1": 17, "speed_km_per_s": 3.2, "lifetime_ps": 79, "percent_of_heat": 2.4}, {"branch": 3, "at": "q = (1/5, 0, 0)", "equivalent_wavevectors": 2, "frequency_cm-1": 26, "speed_km_per_s": 4.8, "lifetime_ps": 26, "percent_of_heat": 1.8}, {"branch": 2, "at": "q = (1/5, 0, −1/7)", "equivalent_wavevectors": 2, "frequency_cm-1": 16, "speed_km_per_s": 3.1, "lifetime_ps": 67, "percent_of_heat": 1.7}, {"branch": 3, "at": "q = (0, 1/15, 1/7)", "equivalent_wavevectors": 4, "frequency_cm-1": 40, "speed_km_per_s": 4.8, "lifetime_ps": 13, "percent_of_heat": 1.5}, {"branch": 3, "at": "q = (0, 0, 1/7)", "equivalent_wavevectors": 2, "frequency_cm-1": 30, "speed_km_per_s": 4.8, "lifetime_ps": 21, "percent_of_heat": 1.4}], "heat_capacity_weighted_anharmonic_linewidth_percent_of_frequency": 3.8, "cubic_forces_at_classical_thermal_displacements_percent_of_harmonic": 25, "four_phonon_percent_of_heat_carrying_phonons_scattering": 8, "tunnelling_percent_of_conductivity": 9}, "ground_state": {"method": "r²SCAN", "program": "dft", "energy_above_hull_meV_per_atom": 0, "magnetic_order": "none"}, "notes_on_the_results": {"notes": ["The direction of the lowest principal value lies 14° from the normal to b and c.", "The conductivity would be 9% higher without four-phonon scattering, and 2% lower in the relaxation-time approximation.", "Our own correction for the longest sound waves, which phono3py's mesh samples poorly, gives 11% of the conductivity.", "The grains' walls are taken to scatter every phonon. The conductivity in grains includes 0.22 W/(m K) of tunnelling, which was calculated again with the walls' scattering added to the modes' widths. The values by axis within one grain include tunnelling.", "Tunnelling isn't calculated again for the mean values without four-phonon scattering and with one isotope of each element, but is held at 0.22 W/(m K).", "By the fitted force constants, the lowest optical mode at Γ is 84 cm⁻¹, with 54% of its kinetic energy on Cu and 39% on La (27% on La2 and 13% on La1); and the lowest mode of the waves that double the cell, at the zone-boundary point q = (1, 0, 0), is 43 cm⁻¹, moving the atoms mostly along b, with 65% of its kinetic energy on La (41% on La1 and 24% on La2), 20% on P (15% on P2) and 11% on Cu. A mode can be low because its atoms are heavy, so these shares needn't show which atom is held most loosely.", "A separate calculation of its harmonic spectrum, by frozen waves, found no imaginary mode at its own wavevectors."]}, "run_times": {"this_property": ["Drawing of randomly displaced supercells: 2 s on 4 vCPUs (AMD EPYC).", "r²SCAN single point, 122 runs: from 16 s (36 atoms, 3×3×3 k-mesh) to 99 s (60 atoms, 48 k-points) on 16 vCPUs (AMD EPYC), summing to 73 min.", "phono3py and FourPhonon, phonon Boltzmann transport with three-phonon scattering and randomly sampled four-phonon processes, after a fit of force constants to given forces (12 atoms, 1,050 three-phonon q-points): 7.0 min on 16 vCPUs (AMD EPYC).", "Together these used 21 vCPU-hours."]}}